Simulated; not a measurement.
{"reaction": "MoO2F2 + SiH2Cl2 → MoO(SiH2ClO)ClF2", "what": "Addition in the gas: the Si–Cl bond of SiH2Cl2 adds across Mo=O, with Cl going to Mo.", "about": "One reaction of two uncharged molecules in the gas. The first is a precursor for atomic layer or chemical vapour deposition, a fragment of one or the product of its earlier exchanges, and the other a co-reactant, etchant, by-product or radical that it may meet. Such reactions run where doses overlap, and are only analogues of those on a surface. The reaction was listed by rule, so the same pair may react faster in another way, and its molecules may never have been made. Each is taken as a monomer, though some, such as BH3 and many of Al's, dimerise. Formulas show which atoms are joined, and no multiple bonds.", "method": {"program": "PySCF 2.15.1, in Gaussian basis sets with density fitting. Elements beyond Kr have scalar-relativistic core potentials, and lighter ones no relativity.", "search": "The learned potential OrbMol-v2 searched each molecule's shapes, conformers and spins. It sought the path from random guesses with the bonds half made, and by drawing the free molecules together, and followed each saddle down on both sides. Isomers of one complex are taken to interconvert freely.", "structures": "The lowest few forms of each molecule and the lowest path's saddles were relaxed in ωB97X-D3(BJ), in def2-TZVP with def2-SVP on C and H. So were that path's intermediates, and the reactants' complex and the deepest one where the potential binds them by over 34 kJ/mol, in one whole spin. That functional also gave the harmonic vibrations (by finite differences), the dipoles, the Mayer bond orders and the Hirshfeld charges, whose free atoms are spherical, spin-restricted Hartree–Fock ones.", "energies": "Single points on those structures in def2-TZVPD, with no counterpoise correction. ωB97M-V is the main method, and each molecule has the spin that is lowest in it. Open shells are unrestricted, and so is a singlet saddle, pair's complex or molecule with a partly filled d shell, where ωB97X-D3(BJ) finds that lower. Those states were tested for stability only in that functional, from which the others start. The d⁰ molecules of Cr, Ru and Os were tested too, unless a doubt says otherwise, but are taken as open shells only where all four functionals prefer that by 8 kJ/mol or more, since exact exchange favours it. Other singlet molecules are restricted and untested. r²SCAN has no exact exchange, and usually puts barriers too low. Spin–orbit coupling is left out, but for the levels of free O, OH and halogen atoms, which are from separate first-order PBE0 runs in our DFT code.", "CCSD(T)": "On restricted Hartree–Fock orbitals with a frozen core, in def2-TZVPP, plus MP2's change on going to def2-QZVPP. It isn't extrapolated to a complete basis. Transition metals' outer s and p shells, and the d shells of Ga to Br and In to I, are correlated in these valence bases with no counterpoise correction, which overbinds their saddles and complexes (by up to 26 kJ/mol, or 39%, in a few tests in MP2).", "thermal_terms": "Ideal gases at 1 bar, of rigid rotors with unscaled harmonic vibrations, each in one conformer. The entropy of modes under about 100 cm⁻¹ is damped by Grimme's formula. All the methods share these terms.", "rates": "Transition-state theory from the free reactants over each saddle, with Eckart's tunnelling. That is in series with their meeting, as hard spheres 5 Å across, and with the products' parting, by detailed balance with such a meeting (or for a single product, with its falling apart at kT/h). They're forward rates, in the limit of high pressure, with any complex in a steady state. An error of 10 kJ/mol changes one eightfold at 300 °C. The shared entropies' error can be tenfold too, and isn't in the spread."}, "known_errors": ["Against measurements on small molecules, ωB97M-V missed three of our five marks. Its reaction enthalpies are off by 7 kJ/mol on average (8%) in 27 cases with no transition metal, which passed, and by 20 (24%) in 14 with one, which missed. Its 16 rates of abstraction are off threefold on average, which passed. Its 12 other rates are off twentyfold, and their changes between like cases by 106%, which missed. The worst are its only two of transition metals: Ti(NMe2)4 with NH3 is ten million times too slow, for no known reason, and Fe(CO)4 with H2, which changes spin, 20,000 times too fast. Its 20 activation energies are off by 7 kJ/mol (42%), which missed. In that order CCSD(T), which lacks that Ti case, is off by 6%, 16%, elevenfold, eightfold and 21%. Four more cases have no calculated rate. Nearly all the rates are of silanes and germanes, and none is of Mo, W, Ru, Rh or Ir, nor of an exchange between centres, a silylation, an addition to an oxo or a transfer of O.", "In 47 random cases with a rate, most of them small, a separate search from other random starts gave one over ten times higher in 1 (2%), by 300,000 times, and over ten times lower in 2.", "DFT refines only the potential's lowest saddle for a stage, unless that fails. "], "molecules": {"MoO2F2": {"spin": "singlet", "charges_e": ["Mo +1.10"], "dipole_D": 0.82, "symmetry_number": 2}, "SiH2Cl2": {"spin": "singlet", "reacting_bonds": ["Si–Cl 2.04 Å, order 1.18"], "charges_e": ["Si +0.35"], "dipole_D": 1.23, "symmetry_number": 2}, "MoO(SiH2ClO)ClF2": {"spin": "singlet", "reacting_bonds": ["Mo–Cl 2.30 Å, order 1.05", "Si–O 1.65 Å, order 1.03"], "charges_e": ["Mo +1.00", "Si +0.42"], "dipole_D": 3.17, "symmetry_number": 1}}, "the_parted_bond_in_the_product": "Si–Cl 3.48 Å, order 0.00", "reaction_enthalpy_at_298_K_kJ_mol": {"ωB97M-V": -46.6, "PW6B95-D3(BJ)": -51.6, "PBE0-D3(BJ)": -47.9, "r²SCAN-D4": -60.8, "CCSD(T)": -39.3, "range": "21.5 kJ/mol, 44% of their mean size", "signs": "agree"}, "of_which_zero_point_kJ_mol": 5.3, "reaction_entropy_at_298_K_J_mol_K": -167.2, "ωB97M-V_reaction_free_energy_at_1_bar_kJ_mol": {"100 °C": 16.7, "200 °C": 34.6, "300 °C": 52.4, "400 °C": 70.1}, "paths": [{"whole_spin": "singlet", "tries": 192, "path": "The lowest found. A lower one may exist.", "stages": [{"saddle_between": "the reactants' complex and the product, by descents in DFT", "imaginary_mode_cm-1": "185i", "enthalpy_over_the_free_reactants_at_298_K_kJ_mol": {"ωB97M-V": 54.8, "PW6B95-D3(BJ)": 47.9, "PBE0-D3(BJ)": 49.4, "r²SCAN-D4": 44.0, "CCSD(T)": 61.7, "range": "17.7 kJ/mol, 34% of their mean size", "signs": "agree"}, "of_which_zero_point_kJ_mol": 4.2, "entropy_at_298_K_J_mol_K": -176.7, "parting": ["Si–Cl 2.37 Å, order 0.57"], "forming": ["Mo–Cl 2.47 Å, order 0.67", "Si–O 1.84 Å, order 0.64"], "charge_on_the_first_reactants_atoms_e": 0.03, "structure_Å": "Mo 0.00 0.00 0.00; F -1.61 -0.62 0.62; F -0.67 1.71 -0.11; O 0.42 -1.31 -1.10; O 1.04 -0.07 1.26; Cl 3.19 -0.66 -3.67; Si 1.48 -1.21 -2.61; H 0.38 -1.03 -3.57; H 1.92 -2.58 -2.30; Cl 1.54 0.97 -1.67"}]}], "rates": {"°C": [100, 200, 300, 400], "log10_rate_constant_cm3_per_molecule_and_s": {"ωB97M-V": [-23.4, -21.6, -20.5, -19.6], "PW6B95-D3(BJ)": [-22.4, -20.9, -19.8, -19.1], "PBE0-D3(BJ)": [-22.6, -21.0, -20.0, -19.2], "r²SCAN-D4": [-21.9, -20.4, -19.5, -18.8], "CCSD(T)": [-24.3, -22.4, -21.1, -20.2], "range": [2.4, 2.0, 1.6, 1.4]}, "ωB97M-V_log10_chance_per_collision": [-13.8, -12.1, -11.0, -10.2], "ωB97M-V_limited_at_300_°C_by": "a saddle", "ωB97M-V_tunnelling_factor_at_the_highest_saddle": [1.0, 1.0, 1.0, 1.0]}, "doubts": ["A single product has to lose its energy in collisions, so at a reactor's low pressure the rate can be far lower, or the product may fall apart in another way."], "run_times": ["search over shapes, conformers and spins, with the learned potential OrbMol-v2, 3 runs (5 to 10 atoms): 13 to 45 s each on 4 vCPUs (AMD EPYC, Intel Xeon).", "ωB97X-D3(BJ) relaxations and vibrations, and single points in four functionals, in PySCF, 2 runs (5 to 10 atoms): 117 to 2,519 s each on 8 vCPUs (AMD EPYC).", "ωB97X-D3(BJ) relaxations and vibrations, and single points in four functionals, in PySCF (5 atoms): 66 s on 4 vCPUs (AMD EPYC).", "search for a reaction's path, with the learned potential OrbMol-v2, 2 runs (10 atoms): 268 to 315 s each on 16 vCPUs (AMD EPYC).", "ωB97X-D3(BJ) saddle search and vibrations, and single points in four functionals, in PySCF (10 atoms): 2,474 s on 8 vCPUs (AMD EPYC).", "CCSD(T) in a triple-zeta basis, and MP2 in that and a quadruple-zeta one, in PySCF, 2 runs (10 atoms): 2,106 to 2,441 s each on 16 vCPUs (AMD EPYC).", "CCSD(T) in a triple-zeta basis, and MP2 in that and a quadruple-zeta one, in PySCF (5 atoms): 209 s on 8 vCPUs (AMD EPYC).", "CCSD(T) in a triple-zeta basis, and MP2 in that and a quadruple-zeta one, in PySCF (5 atoms): 63 s on 4 vCPUs (AMD EPYC)."]}